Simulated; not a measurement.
{"property": "local vibrational modes of a defect", "host": "monoclinic HfO₂", "formula": "HfO2", "defect": "F on a site of O paired with an interstitial H", "symbol": "F_O–H_i", "charge": "-2", "space_group_of_the_host": "P2_1/c", "series": ["Local modes of an interstitial H paired with another defect, in monoclinic HfO₂", "Local modes of F_O–H_i in monoclinic HfO₂, by charge", "Local modes of F_O–H_i(-2) across hosts"], "method": "Every value is calculated by DFT, and not measured, in the plane-wave PAW program VASP 6.6.1, and is in the meta-GGA r²SCAN unless it's under another method's name. The cell has 96 sites, on the lattice of r²SCAN in our DFT code, with one mean-value k-point, a cutoff of 500 eV and the PAW files F_GW_new, H_GW, Hf_sv_GW and O_GW_new. Its charge has a uniform background, and its forces no correction for that. Each run began with a rough one in PBEsol, from neutral atoms, whose mismatch in charge can set off a BRMIX warning there. The form and spin that it starts from were the lowest at this charge in HSE06, in a search of many sites, shapes and spins in our DFT code, on an earlier build, in which this charge is stable for some Fermi levels. That leaves out states whose carrier spreads into the host's bands. Such a search misses a lower form in about 4% of cases. r²SCAN relaxed that start, and moved each light atom (H#2 and F#1) by ±0.02 Å along three axes. The other force constants began as the perfect supercell's in r²SCAN, with guessed springs for new bonds. Those that a local mode needs were then calculated, by further moves along it, until at least 95% of it lay along calculated moves. That analysis is by our own code. To compare methods, the screened hybrid HSE06 and the GGAs PBEsol and RPBE were each set to relax the defect in that cell, and to move it there along the highest of those modes, up to three (only the highest of a degenerate set), allowing for a small change in their shape. All keep that one lattice. Each method's own would change its values. There is no dispersion term, spin–orbit coupling, temperature or zero-point expansion of the lattice.", "lab_check": "For modes of H, r²SCAN passed a check against 43 measured lines, mostly stretches, in Si, Ge, III–V and II–VI compounds and oxides. Taking the anharmonic fundamental where one is given, it was 3.3% off on average and 12% at worst, and its changes between defects in one host were 15% off, with the right sign in all 61 that were over 3%. Ten of those stretches have only a harmonic value, which was 5% too high on average. With the same anharmonic shifts, HSE06 was about 4% off (mostly too high), PBEsol 6% (mostly too low) and RPBE 3%. For modes of heavier atoms, r²SCAN passed a check against 45 measured lines in semiconductors, with none in an oxide. It found no mode for one. Its harmonic values of the rest were 2.0% off on average and 9% at worst, and its changes between defects in one host were 8% off, with the right sign in 269 of the 270 that were over 3%. HSE06 was about 2% off, and PBEsol and RPBE 3 to 4% too low. Over both H and heavier atoms, 45 isotope shifts were 4.6% off. Most of the measured lines were read in abstracts, reviews and tables, and no mode in a gap of the host's bands was among them.", "known_error": "In 95 defects in oxides, nitrides and other crystals with wide gaps, a cell of about twice this size changed local modes by 0.5% on average and 2.6% at most, but for one that relaxed otherwise. A 2×2×2 k-mesh changed those of about 120 defects by 0.2% on average and 3% at most. Harder PAW files at 950 eV changed 115 defects' modes by 0.5% on average and 7% at most. Moving every atom changed three defects' by at most 0.2%. A mode near a band's edge can count as local in one cell and not in another, and one can be missed if it's weakly localised, above all in a gap, or if it lies mostly on a displaced neighbour. Under 1,000 cm⁻¹ HSE06's values, which come from its forces, are now and then rough. ", "definitions": "A local mode here lies outside the perfect crystal's phonon bands (over 1% above their top, or in a gap and 2.5% clear of them), and has at least 30% of its kinetic energy on the light atoms and their neighbours. The defect's other atoms may have modes of their own, which are given apart, and only where they were calculated and lie over 2% above the bands. The point group is that of the atoms within about 3 Å of the defect, to 0.05 Å. Modes that it makes degenerate are given as one, at their mean, since the cell's shape and its k-points can split them, and can lower the point group too. Wavenumbers are harmonic unless they're called anharmonic, and are for each element's commonest isotope. Whether a mode shows in infrared absorption or Raman scattering isn't calculated. A light atom's force constants and own wavenumbers are with every other atom held, along its three principal axes, and aren't lines of a spectrum. Its quartiles are those of the wavenumbers among which its kinetic energy along that axis is shared once all atoms move. Inside the host's bands these are rough, since they rest mostly on the perfect crystal's force constants, and are no sharp lines. A small v is a vacancy.", "notes": ["In the search this charge was not stable in r²SCAN, so it may not occur in equilibrium."], "structure_in_r²SCAN": {"shape": "One F lies between the sites, with 3 Hf at 2.09 to 2.32 Å, 1 H at 2.26 Å and 6 O at 2.40 to 2.70 Å. One H lies between the sites, with 3 Hf at 1.92 to 2.02 Å, 3 O at 2.16 to 2.31 Å and 1 F at 2.26 Å. A 4-fold site of O is empty, 1.36 Å from the F and 1.33 Å from the H. Those two atoms are 2.26 Å apart.", "point_group": "C1", "atoms_Å": {"F#1": "0.000 0.000 0.000", "H#2": "2.025 0.028 -1.003", "Hf#3": "2.545 1.840 -1.379", "Hf#4": "0.407 -0.738 -1.909", "Hf#5": "2.075 -0.226 0.996", "O#6": "1.516 -1.933 -0.258", "O#7": "3.863 0.446 -2.304", "O#8": "3.467 1.170 0.391", "O#9": "1.408 0.849 -3.076", "Hf#10": "-0.030 2.224 0.670", "O#11": "0.527 0.836 2.185", "O#12": "-1.941 1.355 0.492", "O#13": "-1.355 -1.492 1.505", "O#14": "-1.351 0.355 -2.200"}, "largest_force_left_eV/Å": 0.009}, "electrons_in_r²SCAN": {"net_spin_μB": 0, "least_gap_within_one_spin_at_the_k_point_eV": 1.15, "energies_of_other_net_spins_above_it_unrelaxed_eV": {"2 μB": 0.77}}, "top_of_the_host's_phonon_bands_in_r²SCAN": "820 cm⁻¹, from the force constants of a perfect cell of 144 sites. Those lack the long-range field of the longest longitudinal optical waves, which may lie higher, or in a gap. Without that field a gap among the optical bands can also close, and a mode in it then isn't listed.", "local_modes": [{"r²SCAN_wavenumber_cm⁻¹": 1724, "degeneracy": 1, "lies": "110% above the host's phonon bands", "shares_of_its_kinetic_energy": {"H#2": 0.99}, "moves_for_a_longest_of_1": {"H#2": "0.50 0.82 -0.29"}, "changes_of_bonds_with_those_moves": {"H#2–Hf#3": -0.97, "H#2–Hf#4": 0.58, "H#2–Hf#5": 0.38, "H#2–O#6": 0.98, "F#1–H#2": 0.59, "H#2–O#7": -0.72, "H#2–O#8": -0.55, "H#2–O#9": -0.42}, "isotopes_in_r²SCAN": [{"change": "D in place of H at H#2", "wavenumber_cm⁻¹": 1226, "shift_cm⁻¹": -497.4, "ratio_of_H's_to_D's": 1.406}], "by_method_cm⁻¹": {"r²SCAN": 1724, "HSE06": 1702, "PBEsol": 1690, "RPBE": 1723, "r²SCAN on a shifted 2×2×2 k-mesh": 1725}, "methods'_range_as_%_of_their_mean": 2.0}, {"r²SCAN_wavenumber_cm⁻¹": 1408, "degeneracy": 1, "lies": "72% above the host's phonon bands", "shares_of_its_kinetic_energy": {"H#2": 0.98}, "moves_for_a_longest_of_1": {"H#2": "0.44 0.05 0.90"}, "changes_of_bonds_with_those_moves": {"H#2–Hf#4": 0.78, "H#2–Hf#5": -0.89, "H#2–O#6": -0.17, "H#2–O#7": 0.15, "H#2–O#8": -0.86, "H#2–O#9": 0.93}, "isotopes_in_r²SCAN": [{"change": "D in place of H at H#2", "wavenumber_cm⁻¹": 1011, "shift_cm⁻¹": -397.7, "ratio_of_H's_to_D's": 1.394}], "by_method_cm⁻¹": {"r²SCAN": 1408, "HSE06": 1407, "PBEsol": 1378, "RPBE": 1401, "r²SCAN on a shifted 2×2×2 k-mesh": 1408}, "methods'_range_as_%_of_their_mean": 2.2}, {"r²SCAN_wavenumber_cm⁻¹": 975, "degeneracy": 1, "lies": "19% above the host's phonon bands", "shares_of_its_kinetic_energy": {"H#2": 0.96}, "moves_for_a_longest_of_1": {"H#2": "0.75 -0.57 -0.35"}, "changes_of_bonds_with_those_moves": {"H#2–Hf#3": 0.27, "H#2–Hf#4": 0.23, "H#2–Hf#5": 0.26, "H#2–O#6": -0.25, "F#1–H#2": 0.83, "H#2–O#7": -0.72}, "isotopes_in_r²SCAN": [{"change": "D in place of H at H#2", "no_value": "It then mixes with other modes, or no longer counts as local."}], "by_method_cm⁻¹": {"r²SCAN": 975, "HSE06": 980, "PBEsol": 915, "RPBE": 940, "r²SCAN on a shifted 2×2×2 k-mesh": 974}, "methods'_range_as_%_of_their_mean": 6.8}], "light_atoms_in_r²SCAN": [{"atom": "H#2", "neighbours_Å": {"Hf#3": 1.922, "Hf#4": 2.007, "Hf#5": 2.015, "O#6": 2.159, "F#1": 2.26, "O#7": 2.29, "O#8": 2.308, "O#9": 2.313}, "principal_axes": [{"axis": "-0.50 -0.82 0.29", "force_constant_eV/Å²": 10.9, "own_wavenumber_cm⁻¹": 1716, "quartiles_cm⁻¹": [1720, 1720, 1720]}, {"axis": "0.44 0.05 0.90", "force_constant_eV/Å²": 7.21, "own_wavenumber_cm⁻¹": 1395, "quartiles_cm⁻¹": [1410, 1410, 1410]}, {"axis": "0.75 -0.57 -0.34", "force_constant_eV/Å²": 3.41, "own_wavenumber_cm⁻¹": 960, "quartiles_cm⁻¹": [970, 970, 970]}], "harmonic_zero_point_energy_saved_by_D_meV": 73}, {"atom": "F#1", "neighbours_Å": {"Hf#4": 2.087, "H#2": 2.26, "Hf#5": 2.312, "Hf#10": 2.323, "O#11": 2.398, "O#12": 2.418, "O#6": 2.47, "O#13": 2.515, "O#14": 2.606}, "principal_axes": [{"axis": "-0.43 0.43 0.80", "force_constant_eV/Å²": 16.6, "own_wavenumber_cm⁻¹": 487, "quartiles_cm⁻¹": [390, 500, 560]}, {"axis": "0.90 0.25 0.36", "force_constant_eV/Å²": 8.62, "own_wavenumber_cm⁻¹": 351, "quartiles_cm⁻¹": [280, 310, 390]}, {"axis": "0.05 -0.87 0.49", "force_constant_eV/Å²": 5.11, "own_wavenumber_cm⁻¹": 270, "quartiles_cm⁻¹": [160, 200, 320]}]}], "bonds_by_method_Å": {"H#2–Hf#3": {"r²SCAN": 1.922, "HSE06": 1.928, "PBEsol": 1.926, "RPBE": 1.918, "r²SCAN on a shifted 2×2×2 k-mesh": 1.922}, "F#1–Hf#4": {"r²SCAN": 2.087, "HSE06": 2.082, "PBEsol": 2.095, "RPBE": 2.099, "r²SCAN on a shifted 2×2×2 k-mesh": 2.087}}, "host_crystal": {"primitive_cell_Å": ["5.1136 0.0000 -0.0068", "0.0000 5.1816 0.0000", "-0.8647 0.0000 5.2237"], "supercell_matrices": {"96 sites": [[0, 0, -2], [2, 0, 1], [-1, -2, 0]]}}, "run_times": ["r²SCAN relaxation, force constants and local modes, in VASP, in the small cell (97 atoms): 2,666 s on 32 vCPUs (AMD EPYC).", "HSE06 relaxation and displacements, in VASP, in the small cell (97 atoms): 4,877 s on 32 vCPUs (AMD EPYC).", "PBEsol relaxation and displacements, in VASP, in the small cell (97 atoms): 1,466 s on 16 vCPUs (AMD EPYC).", "RPBE relaxation and displacements, in VASP, in the small cell (97 atoms): 1,282 s on 16 vCPUs (AMD EPYC).", "r²SCAN relaxation and displacements, in VASP, in the small cell, on a 2×2×2 k-mesh (97 atoms): 1,544 s on 32 vCPUs (Intel Xeon).", "r²SCAN single point at another spin, in VASP, in the small cell (97 atoms): 114 s on 32 vCPUs (AMD EPYC)."]}